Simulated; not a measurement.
{"formula": "Zn4FeSe5", "space_group": "Cm", "property": "altermagnetism and spin splitting", "method": {"name": "r²SCAN", "program": "dft", "known_error": "Its classing of a given order agreed with a second analysis for all 137 antiferromagnets in our tests, so it is as sure as the calculated order and structure."}, "notes": ["These values belong to the calculated collinear order, which may well not be the real one, and another order would have others.", "The remaining notes are on the crystal's structure and ground state.", "r²SCAN can choose the wrong magnetic order, or give one to a crystal that really has none."], "caution": "The crystal's structure or ground state is in some doubt; see the notes after the results.", "structure": {"cell": {"a": 13.308, "b": 4.005, "c": 9.825, "beta": 119.6}, "sites": [["Zn", "2a", 0, 0, 0], ["Zn", "2a", 0.1999, 0, 0.7983], ["Zn", "2a", 0.3999, 0, 0.5999], ["Zn", "2a", 0.6009, 0, 0.3998], ["Fe", "2a", 0.7991, 0, 0.1976], ["Se", "2a", 0, 0, 0.2493], ["Se", "2a", 0.2002, 0, 0.0491], ["Se", "2a", 0.4001, 0, 0.8496], ["Se", "2a", 0.5996, 0, 0.649], ["Se", "2a", 0.8001, 0, 0.4489]], "relaxed_in": "r²SCAN", "starting_structure": "a guess, made by putting other elements into another crystal's structure, and relaxing or resizing it with learned potentials"}, "values": {"is_altermagnet": false, "largest_spin_moment_within_a_sphere_μB": 3.32}, "ground_state": {"method": "r²SCAN", "program": "dft", "energy_above_hull_meV_per_atom": 33, "magnetic_order": "antiferromagnetic"}, "notes_on_the_results": {"notes": ["In the calculated order, spins are opposed in all of the Fe–Fe pairs at 4.01 Å. The real crystal's pattern can be another.", "It isn't an altermagnet, since a translation takes one spin's atoms to the other's, which makes the two spins' bands the same at every k-point. None of the orders that were searched is one.", "The remaining notes are on the crystal's structure and ground state.", "In its magnetic order, a distortion strains the crystal by up to 0.7% and shifts atoms by up to 0.02 Å, which is averaged out in the structure that is given.", "Without a U, the gap in r²SCAN of a compound with moments on an open d shell can be several times too narrow."]}}